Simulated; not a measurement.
{"property": "how strain changes a point defect's energies", "host": "zinc-blende BN", "formula": "BN", "defect": "an interstitial H", "symbol": "H_i", "method": "Plane-wave PAW DFT, in a supercell of 256 sites with one k-point away from Γ, Gaussian smearing of 0.01 eV and no symmetry, at 0 K and without vibrations, dispersion or spin–orbit coupling. Each charge starts from its own lowest site, structure and spin, which a search of many sites, rebonded shapes and random moves had found in r²SCAN and HSE06, without strain and with an older build. HSE06 relaxed the atoms to 0.005 eV/Å without strain, and to 0.01 at each strain of the series. DD-r²SCAN and r²SCAN each moved the atoms again, without strain. Each method has its own lattice and elastic constants, and its cutoff's middle is 510 eV in HSE06, 570 eV in DD-r²SCAN and 570 eV in r²SCAN. DD-r²SCAN is a dielectric-dependent global hybrid on r²SCAN, whose 22.4% of exact exchange is the inverse of r²SCAN's optical permittivity. G₀W₀ gives only the slope of the host's gap, on r²SCAN's orbitals and lattice and among 6×6×6 k-points. Each relaxed cell was searched for lower electronic states, with an open shell's net spin held. A strained one starts from the unstrained structure and magnetic order, so another form may come lower under strain. Dipoles come from the stress less the perfect supercell's, averaged over the defect's own symmetry. Charged formation energies have Kumagai and Oba's correction, with r²SCAN's static permittivity and its slope in the strain. Their dipoles take the band edge's own slope, in place of the program's estimated offset.", "known_error": "Against measurements, and as a share of their mean size, HSE06 missed the volumes of 12 dopants in Si, Ge, GaAs and diamond by 20% on average, the pressure shifts of 16 levels in Si, Ge, GaAs and InP by 19%, and the traceless dipoles of 6 defects in Si and diamond by 26%, with every clear sign right. Most of those levels' shifts are largely the band's own. No other host was checked, and so no oxide or nitride.", "definitions": "Strain and stress are positive in tension. The conventional cell's a lies along x and its b in the plane of x and y, and tensors are listed as xx, yy, zz, yz, xz and xy. The elastic dipole is minus the formation energy's slope in the strain, with the atoms' chemical potentials fixed. The relaxation volume is that energy's slope in the pressure, where 1 Å³ is 6.24 meV/GPa. It's the crystal's change of volume at a fixed number of sites. An atom's listed neighbours are only its nearest, and may leave out bonds that are over about a tenth longer. A charged defect's values depend on where its electrons go, and have the Fermi level tied to the valence band's top unless they name the conduction band. Where a strain splits either edge, dipoles and slopes take its mean, while the series takes the highest valence state and the lowest conduction one. Under biaxial strain the crystal is a film on the named plane with a free face, and under uniaxial stress a bar along the named direction with free sides, both by linear elasticity. Slopes are for the printed orientation under each equivalent plane or direction. The series takes at each sign the one that lowers the energy most, as if the defect could turn. Each charge is oriented and turned by itself, so the difference of two charges' printed slopes needn't be a level's.", "notes": [], "host_crystal": {"space_group": "F-43m", "a_b_c_Å": {"HSE06": [3.596, 3.596, 3.596], "DD-r²SCAN": [3.592, 3.592, 3.592], "r²SCAN": [3.61, 3.61, 3.61]}, "volume_per_atom_Å3": {"HSE06": 5.81, "DD-r²SCAN": 5.79, "r²SCAN": 5.88}, "bulk_modulus_GPa": {"HSE06": 404, "DD-r²SCAN": 411, "r²SCAN": 390}, "elastic_constants_in_HSE06_GPa": {"C11": 841, "C12": 186, "C44": 482}, "band_gap_eV": {"HSE06": 5.8, "DD-r²SCAN": 6.7, "r²SCAN": 5.0}, "gap_under_pressure_meV_per_GPa": {"HSE06": 3.3, "DD-r²SCAN": 3.8, "r²SCAN": 3.3, "G₀W₀": 5.0}, "dipole_to_add_per_unit_charge_for_the_conduction_band_in_HSE06_eV": [1.3, 1.3, 1.3, 0.0, 0.0, 0.0]}, "states": [{"charge": 1, "net_spin_μB": 0, "structure_in_HSE06": {"point_group_within_0.04_Å": "m", "in_words": "One H lies between the sites, with 1 N at 1.00 Å and 1 B at 1.41 Å. The host's other largest moves are B by 0.40 Å.", "nearest_atoms_Å": ["H 0.00 0.00 0.00", "N 0.71 0.71 -0.11", "B -0.51 -0.51 1.21"]}, "Bader_charges_and_volumes_in_HSE06": "H +0.29 e and 1.5 Å³; the perfect host's B +2.24 e and 1.5 Å³; the perfect host's N -2.24 e and 10.1 Å³", "elastic_dipole_eV": {"HSE06": [9.0, 9.0, 12.2, -6.3, -6.3, 3.4], "DD-r²SCAN": [9.2, 9.2, 12.4, -6.5, -6.5, 3.6], "r²SCAN": [9.3, 9.3, 12.4, -6.6, -6.6, 3.9]}, "relaxation_volume_Å3": {"HSE06": 4.0, "DD-r²SCAN": 4.0, "r²SCAN": 4.3}, "relaxation_volume_with_the_Fermi_level_at_the_conduction_band_Å3": {"HSE06": 4.5, "DD-r²SCAN": 4.6, "r²SCAN": 4.8}, "slopes_of_the_formation_energy": {"meV_per_%_of_biaxial_strain": {"(0 0 1)": {"HSE06": -127, "DD-r²SCAN": -130, "r²SCAN": -134}, "(0 1 0), (1 0 0)": {"HSE06": -173, "DD-r²SCAN": -177, "r²SCAN": -178}}, "meV_per_%_of_strain_under_uniaxial_stress": {"[1 1 0]": {"HSE06": -97, "DD-r²SCAN": -101, "r²SCAN": -107}, "[1 -1 0]": {"HSE06": -31, "DD-r²SCAN": -30, "r²SCAN": -29}, "[1 0 -1], [0 1 -1]": {"HSE06": -150, "DD-r²SCAN": -154, "r²SCAN": -155}, "[0 1 1], [1 0 1]": {"HSE06": -25, "DD-r²SCAN": -24, "r²SCAN": -24}}}}, {"charge": 0, "net_spin_μB": 1, "structure_in_HSE06": {"point_group_within_0.04_Å": "3m", "in_words": "One H lies between the sites, with 1 N at 1.06 Å and 1 B at 1.29 Å. The host's other largest moves are B by 0.47 Å and N by 0.32 Å. The largest moments, in μB, are 0.32 on B and 0.18 on N.", "nearest_atoms_Å": ["H 0.00 0.00 0.00", "N -0.61 0.61 0.61", "B 0.74 -0.74 -0.74"]}, "Bader_charges_and_volumes_in_HSE06": "H +0.19 e and 1.8 Å³", "elastic_dipole_eV": {"HSE06": [12.8, 12.8, 12.8, 8.5, -8.5, -8.5], "DD-r²SCAN": [13.1, 13.1, 13.1, 8.8, -8.8, -8.8], "r²SCAN": [12.7, 12.7, 12.7, 8.4, -8.4, -8.4]}, "relaxation_volume_Å3": {"HSE06": 5.1, "DD-r²SCAN": 5.1, "r²SCAN": 5.2}, "slopes_of_the_formation_energy": {"meV_per_%_of_biaxial_strain": {"(0 0 1), (0 1 0), (1 0 0)": {"HSE06": -200, "DD-r²SCAN": -206, "r²SCAN": -200}}, "meV_per_%_of_strain_under_uniaxial_stress": {"[1 1 0], [0 1 -1], [1 0 1]": {"HSE06": -17, "DD-r²SCAN": -17, "r²SCAN": -17}, "[1 -1 0], [1 0 -1], [0 1 1]": {"HSE06": -185, "DD-r²SCAN": -191, "r²SCAN": -184}}}}, {"charge": -1, "net_spin_μB": 0, "structure_in_HSE06": {"point_group_within_0.04_Å": "3m", "in_words": "One H lies between the sites, with 1 B at 1.17 Å. The host's other largest moves are B by 0.36 Å.", "nearest_atoms_Å": ["H 0.00 0.00 0.00", "B 0.68 -0.68 0.68"]}, "Bader_charges_and_volumes_in_HSE06": "H -0.65 e and 2.6 Å³", "elastic_dipole_eV": {"HSE06": [11.5, 11.5, 11.5, -1.1, 1.1, -1.1], "DD-r²SCAN": [11.9, 11.9, 11.9, -1.3, 1.3, -1.3], "r²SCAN": [11.3, 11.3, 11.3, -1.1, 1.1, -1.1]}, "relaxation_volume_Å3": {"HSE06": 4.6, "DD-r²SCAN": 4.6, "r²SCAN": 4.7}, "relaxation_volume_with_the_Fermi_level_at_the_conduction_band_Å3": {"HSE06": 4.0, "DD-r²SCAN": 4.0, "r²SCAN": 4.1}, "slopes_of_the_formation_energy": {"meV_per_%_of_biaxial_strain": {"(0 0 1), (0 1 0), (1 0 0)": {"HSE06": -180, "DD-r²SCAN": -186, "r²SCAN": -179}}, "meV_per_%_of_strain_under_uniaxial_stress": {"[1 1 0], [1 0 -1], [0 1 1]": {"HSE06": -80, "DD-r²SCAN": -81, "r²SCAN": -79}, "[1 -1 0], [0 1 -1], [1 0 1]": {"HSE06": -102, "DD-r²SCAN": -107, "r²SCAN": -101}}}}], "levels": [{"transition": "(+1/0)", "above_the_valence_band_eV": {"HSE06": 3.96, "DD-r²SCAN": 4.35, "r²SCAN": 3.25}, "growth_of_its_distance_from_the_valence_band_meV_per_GPa": {"HSE06": 7, "DD-r²SCAN": 7, "r²SCAN": 6}, "growth_of_its_distance_from_the_conduction_band_meV_per_GPa": {"HSE06": -3, "DD-r²SCAN": -3, "r²SCAN": -3}}, {"transition": "(0/-1)", "above_the_valence_band_eV": {"HSE06": 3.96, "DD-r²SCAN": 4.45, "r²SCAN": 3.43}, "growth_of_its_distance_from_the_valence_band_meV_per_GPa": {"HSE06": -3, "DD-r²SCAN": -3, "r²SCAN": -3}, "growth_of_its_distance_from_the_conduction_band_meV_per_GPa": {"HSE06": 7, "DD-r²SCAN": 7, "r²SCAN": 7}}], "agreement_of_the_methods": "Each of the defect's volumes and slopes has 3 methods. Of the 19 that aren't close to zero, they agree on every sign, and their range is a median 4% of the largest size. They agree on the order of the charges' volumes.", "series_in_HSE06": {"hydrostatic_pressure": {"volume_change_%": [-1.5, 0.0, 1.5], "pressure_GPa": [6.24, 0.0, -5.89], "band_gap_eV": [5.824, 5.805, 5.784], "charge_+1": {"change_in_formation_energy_meV": [152, 0, -153], "the_same_at_the_conduction_band_meV": [171, 0, -174], "mean_distance_from_H_to_its_1_nearest_N_Å": [1.008, 1.004, 1.001]}, "charge_0": {"change_in_formation_energy_meV": [194, 0, -191], "mean_distance_from_H_to_its_1_nearest_N_Å": [1.05, 1.057, 1.064]}, "charge_-1": {"change_in_formation_energy_meV": [174, 0, -174], "mean_distance_from_H_to_its_1_nearest_B_Å": [1.178, 1.173, 1.169]}, "(+1/0)_above_the_valence_band_eV": [4.002, 3.959, 3.922], "(0/-1)_above_the_valence_band_eV": [3.935, 3.955, 3.973], "notes": ["At -1.5% and 0, the two levels of the charge 0 are in reverse order, so it isn't stable at any Fermi level there."]}, "biaxial_strain_on_(0 0 1)_unless_another_is_named": {"strain_%": [-2.0, -1.0, 0.0, 1.0, 2.0], "stress_GPa": [-20.32, -9.8, 0.0, 9.12, 17.6], "volume_change_per_unit_strain": 1.56, "band_gap_eV": [5.566, 5.687, 5.805, 5.522, 5.257], "rise_of_the_valence_top_beyond_its_mean_slope_meV": [110, 52, 0, 95, 186], "what_spin–orbit_coupling_would_add_to_that_rise_meV": [-1, -1, 0, -8, -7], "charge_+1": {"plane": ["(0 0 1)", "(0 0 1)", null, "(0 1 0)", "(0 1 0)"], "change_in_formation_energy_meV": [350, 176, 0, -82, -177], "the_same_at_the_conduction_band_meV": [111, 58, 0, -365, -724], "mean_distance_from_H_to_its_1_nearest_N_Å": [1.014, 1.009, 1.004, 1.001, 0.999]}, "charge_0": {"change_in_formation_energy_meV": [395, 199, 0, -201, -404], "mean_distance_from_H_to_its_1_nearest_N_Å": [1.043, 1.05, 1.057, 1.064, 1.071]}, "charge_-1": {"change_in_formation_energy_meV": [255, 130, 0, -275, -543], "mean_distance_from_H_to_its_1_nearest_B_Å": [1.185, 1.179, 1.173, 1.168, 1.164]}, "(+1/0)_above_the_valence_band_eV": [4.005, 3.983, 3.959, 3.841, 3.732], "(0/-1)_above_the_valence_band_eV": [3.815, 3.886, 3.955, 3.881, 3.816], "notes": ["At -2%, -1% and 0, the two levels of the charge 0 are in reverse order, so it isn't stable at any Fermi level there."]}, "uniaxial_stress_along_[1 1 0]_unless_another_is_named": {"strain_%": [-1.0, 0.0, 1.0], "stress_GPa": [-9.84, 0.0, 9.25], "volume_change_per_unit_strain": 0.79, "band_gap_eV": [5.718, 5.805, 5.655], "rise_of_the_valence_top_beyond_its_mean_slope_meV": [53, 0, 47], "what_spin–orbit_coupling_would_add_to_that_rise_meV": [-7, 0, -7], "charge_+1": {"direction": ["[0 1 1]", null, "[1 0 -1]"], "change_in_formation_energy_meV": [78, 0, -109], "the_same_at_the_conduction_band_meV": [-8, 0, -259], "mean_distance_from_H_to_its_1_nearest_N_Å": [1.002, 1.004, 0.999]}, "charge_0": {"direction": ["[1 1 0]", null, "[1 -1 0]"], "change_in_formation_energy_meV": [17, 0, -187], "mean_distance_from_H_to_its_1_nearest_N_Å": [1.06, 1.057, 1.066]}, "charge_-1": {"direction": ["[1 1 0]", null, "[1 -1 0]"], "change_in_formation_energy_meV": [25, 0, -155], "mean_distance_from_H_to_its_1_nearest_B_Å": [1.171, 1.173, 1.166]}, "(+1/0)_above_the_valence_band_eV": [3.898, 3.959, 3.881], "(0/-1)_above_the_valence_band_eV": [3.964, 3.955, 3.988], "notes": ["At 0, the two levels of the charge 0 are in reverse order, so it isn't stable at any Fermi level there."]}}, "run_times": ["HSE06 relaxation and search for lower states of the perfect supercell, in the DFT code (256 atoms): 29 s on one H200.", "HSE06 relaxation and search for lower states, in the DFT code, 3 runs (257 atoms): 30 to 31 s each on one H200.", "HSE06 relaxations and searches for lower states under strain of the perfect supercell, in the DFT code (256 atoms): 44 s on one H100.", "HSE06 relaxations and searches for lower states under strain of the perfect supercell, in the DFT code, 6 runs (256 atoms): 42 to 103 s each on one H200.", "HSE06 relaxations and searches for lower states under strain, in the DFT code, 2 runs (257 atoms): 156 to 161 s each on one H200.", "HSE06 relaxations and searches for lower states under strain, in the DFT code (257 atoms): 167 s on one H100.", "DD-r²SCAN relaxation and search for lower states of the perfect supercell, in the DFT code (256 atoms): 29 s on one H200.", "DD-r²SCAN relaxation and search for lower states, in the DFT code, 3 runs (257 atoms): 40 to 47 s each on one H200.", "r²SCAN relaxation and search for lower states of the perfect supercell, in the DFT code (256 atoms): 100 s on 8 vCPUs (AMD EPYC).", "r²SCAN relaxation and search for lower states, in the DFT code, 3 runs (257 atoms): 98 to 183 s each on 8 vCPUs (AMD EPYC)."]}